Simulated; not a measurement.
{"material": "Pnma Sr₂Sn(001) on P-4m2 Si₃Ge(210) [diamond structure (310)]", "family": "junctions of semiconductors and insulators", "design": {"substrate": "Si3Ge", "film": "Sr2Sn", "fit": 1}, "method": "One abrupt interface between two stoichiometric slabs in vacuum, at 0 K, with the film strained to the substrate. Indices are on the axes of each space group's standard setting. Each crystal was relaxed beforehand in r²SCAN+rVV10 in VASP. The learned potential PET-MAD ranked its faces and endings, and with D3 chose the arrangement, and but for magnetic metals and some other magnets set the film's thinning and inner displacements and each slab's far face, which DFT holds as they are. r²SCAN+rVV10 in our DFT code (PAW, 480 eV, dipole correction) relaxed up to 6 Å on each side of the interface, and the same atoms of each slab alone, for up to three pairs of endings. The values are those of the pair with the highest work of separation less the cost of its two cuts, which is the potential's less what the bare slabs gain in DFT. Band edges are those of the unstrained bulk crystals in HSE06, plus any spin–orbit shift from r²SCAN in VASP, lined up by the atoms' potentials in each slab's middle, and followed to the interface along any field there.", "check_against_measurements": {"summary": "The valence offsets were compared with published measurements on 103 pairs, whatever face was measured, and the conduction offsets on 40, many of them derived from measured gaps. They were 0.91 and 0.93 eV off (root mean square). Half of the valence offsets were within 0.38 eV, but 19 missed by over 1 eV, and the worst by 3.9 eV. Sorted afterwards, those with a face that is said to be made neutral by a partly filled plane, or with a warning of a field, did no better than predicting no change, and those with a gap of over 6 eV were about 1.2 eV off. The work and the dipole are unchecked. About a fifth of the library was added after this comparison: most of its magnets, ordered alloys and semimetals, every crystal of over 24 atoms, and those with Pr, Nd or a noble gas.", "properties": {"valence offset": {"bar": "missed, with a mean error in a change of 0.92 eV, against a bar of 0.35 and 1.76 for predicting no change", "least_change_taken_as_resolved": "0.95 eV"}, "conduction offset": {"bar": "missed, with a mean error in a change of 0.70 eV, against a bar of 0.35 and 1.42 for predicting no change", "least_change_taken_as_resolved": "0.95 eV"}}}, "warnings": ["Under this face, Si₃Ge's ordered cell has planes with unlike shares of Si and Ge, where a random alloy's are alike. So its bare levels and the values belong to this ordering and ending, and needn't be the alloy's.", "Si₃Ge is a small ordered cell, which stands for a crystal whose mixed atoms are usually disordered. Its gap and band edges may differ from a random one's by a few tenths of an eV.", "Nothing tests how far the two crystals would react in time, or whether this interface could be grown. Other faces, endings or oxygen contents can give very different values."], "caution": "Some of these results are doubtful; see the notes after them.", "substrate": {"formula": "Si3Ge", "space_group": "P-4m2", "lattice_lengths_A": [3.868, 3.868, 5.496], "face": "(210)", "cells_in_the_ending": 1, "outer_planes_before_relaxing": "Si, SiGe at 0.9 Å, Si₂ at 1.7 Å, SiGe at 2.6 Å (the cut goes through a plane of Si₂, and leaves it partly filled, with Si)", "on_the_relaxed_bare_face": "each element's outermost atom lies at a depth of 0.0 Å for Ge and 0.2 Å for Si", "hse06_gap_eV": 0.82, "r2scan_rvv10_gap_without_spin_orbit_coupling_eV": 0.47, "spin_orbit_coupling_included": true, "bare_ionisation_energy_eV": 5.24, "bare_electron_affinity_eV": 4.42}, "film": {"formula": "Sr2Sn", "space_group": "Pnma", "lattice_lengths_A": [8.388, 5.35, 10.078], "face": "(001)", "cells_in_the_ending": 1, "outer_planes_before_relaxing": "Sr, Sn at 0.7 Å, Sr at 1.1 Å, Sr at 2.6 Å", "on_the_relaxed_bare_face": "each element's outermost atom lies at a depth of 0.0 Å for Sr and 0.7 Å for Sn", "note": "The lattice lengths are the unstrained crystal's, and the bare levels the strained film's.", "hse06_gap_eV": 0.53, "r2scan_rvv10_gap_without_spin_orbit_coupling_eV": 0.47, "spin_orbit_coupling_included": true, "bare_ionisation_energy_eV": 2.76, "bare_electron_affinity_eV": 2.24}, "fit": "1 cell of Sr₂Sn(001) on 1 of Si₃Ge(210), with [010] along [001], in 47.5 Å² and 88 atoms; the film is strained by +3.1% and +2.7% in the plane and −2.0% along its normal", "values": {"valence_offset_eV": 0.11, "conduction_offset_eV": -0.19, "work_of_separation_J_per_m2": 1.77, "shortest_distance_across_A": 2.79, "interface_dipole_eV": -2.37, "alignment": "between types I and II, as the two valence edges are nearly level"}, "standard_errors": {}, "definitions": {"valence_offset_eV": "The film's valence edge less the substrate's.", "conduction_offset_eV": "The film's conduction edge less the substrate's.", "work_of_separation_J_per_m2": "The energy to part the interface into two relaxed slabs, with the film still strained.", "shortest_distance_across_A": "The shortest distance between an atom of the substrate and one of the film.", "interface_dipole_eV": "How far joining raises the film's levels against the substrate's, from where a common vacuum level puts them."}, "search": ["the learned potential PET-MAD, with D3's dispersion, relaxed 32 placings, and has a work of separation of 1.76 J/m² for this one", "Si₃Ge ends, before relaxing and in one cell of its face, in Si, SiGe at 0.9 Å, Si₂ at 1.7 Å, SiGe at 2.6 Å (the cut goes through a plane of Si₂, and leaves it partly filled, with Si)", "Sr₂Sn ends, before relaxing and in one cell of its face, in Sr, Sn at 0.7 Å, Sr at 1.1 Å, Sr at 2.6 Å", "Si₃Ge's indices are on its ordered cell's axes, and its (210) is the (310) face of its parent diamond structure", "the far face of Si₃Ge, away from the interface, is capped with hydrogen, which the count of atoms includes"], "other_endings": [], "bonding": "shortest distance across 2.79 Å (Sn–Si, the film's atom first); contacts within 1.17 times their covalent radii and 0.7 Å of both atoms' shortest: Sn–Si 4.2 per nm² at 2.79–2.81 Å, Sr–Si 10.5 per nm² at 3.01–3.42 Å, Sr–Ge 8.4 per nm² at 3.17–3.41 Å", "structure": {"cell_A": [[5.496, 0.0, 0.0], [0.0, 8.649, 0.0], [0.0, 0.0, 60.48]], "symbols": "Si Ge Si Si Si Ge Si Si Si Ge Si Si Si Ge Si Si Si Ge Si Si Si Ge Si Si Si Ge Si Si Si Ge Si Si Si Ge Si Si Si Ge Si Si Si Ge Si Si Si Ge Si Si Si Ge Si Si H H H H H H Sr Sn Sr Sr Sn Sr Sr Sn Sr Sr Sn Sr Sr Sn Sr Sr Sn Sr Sr Sn Sr Sr Sn Sr Sr Sn Sr Sr Sn Sr", "substrate_atoms": 58, "positions_from_the_learned_potential_A": [[2.99, 4.6, 7.72], [0.11, 1.83, 8.57], [1.39, 6.06, 8.61], [2.69, 7.75, 9.54], [4.09, 3.45, 9.45], [5.5, 5.16, 10.33], [1.4, 0.88, 10.33], [2.75, 2.6, 11.19], [4.1, 6.9, 11.21], [5.49, 0.0, 12.05], [1.41, 4.33, 12.06], [2.75, 6.05, 12.93], [4.08, 1.73, 12.92], [0.0, 3.46, 13.79], [1.4, 7.78, 13.79], [2.75, 0.86, 14.65], [4.09, 5.19, 14.65], [0.0, 6.92, 15.52], [1.4, 2.59, 15.52], [2.75, 4.32, 16.38], [4.09, 0.0, 16.38], [0.0, 1.73, 17.25], [1.4, 6.05, 17.25], [2.75, 7.78, 18.11], [4.09, 3.46, 18.11], [0.0, 5.19, 18.98], [1.4, 0.86, 18.98], [2.75, 2.59, 19.84], [4.09, 6.92, 19.84], [0.0, 0.0, 20.71], [1.4, 4.32, 20.71], [2.75, 6.05, 21.57], [4.09, 1.73, 21.57], [0.0, 3.46, 22.44], [1.4, 7.78, 22.44], [2.75, 0.86, 23.3], [4.09, 5.19, 23.3], [0.0, 6.92, 24.17], [1.4, 2.59, 24.17], [2.72, 4.35, 24.99], [4.09, 0.01, 25.03], [0.0, 1.75, 25.91], [1.38, 6.03, 25.95], [2.78, 7.72, 26.75], [4.09, 3.54, 26.7], [5.45, 5.26, 27.76], [1.4, 0.75, 27.6], [2.77, 2.5, 28.31], [3.91, 6.98, 28.68], [0.11, 0.0, 29.5], [1.02, 3.64, 29.38], [4.57, 2.27, 29.84], [4.03, 5.46, 7.08], [2.48, 3.71, 6.65], [4.93, 0.76, 7.73], [1.05, 2.55, 7.62], [0.54, 6.64, 7.53], [3.54, 8.23, 8.42], [2.71, 5.72, 53.83], [5.46, 7.57, 53.14], [5.46, 2.27, 53.22], [2.71, 8.56, 51.53], [2.71, 3.27, 51.39], [5.46, 5.56, 50.5], [5.46, 1.27, 49.13], [2.71, 7.53, 48.37], [2.71, 4.09, 48.1], [5.46, 6.74, 46.62], [5.46, 3.31, 46.35], [2.71, 0.92, 45.59], [2.72, 5.24, 44.19], [5.46, 7.63, 43.43], [5.46, 2.42, 43.17], [2.72, 8.42, 41.68], [2.72, 3.2, 41.41], [5.47, 5.59, 40.65], [5.46, 1.27, 39.25], [2.71, 7.53, 38.49], [2.71, 4.09, 38.23], [5.46, 6.74, 36.74], [5.46, 3.31, 36.47], [2.71, 0.92, 35.72], [2.73, 5.51, 34.38], [5.46, 7.81, 33.71], [5.46, 2.42, 33.15], [2.75, 8.64, 31.31], [2.76, 3.59, 31.59], [5.42, 5.89, 31.06]], "relaxed_positions_A": [[2.99, 4.6, 7.72], [0.11, 1.83, 8.57], [1.39, 6.06, 8.61], [2.69, 7.75, 9.54], [4.09, 3.45, 9.45], [5.5, 5.16, 10.33], [1.4, 0.88, 10.33], [2.75, 2.6, 11.19], [4.1, 6.9, 11.21], [5.49, 0.0, 12.05], [1.41, 4.33, 12.06], [2.75, 6.05, 12.93], [4.08, 1.73, 12.92], [0.0, 3.46, 13.79], [1.4, 7.78, 13.79], [2.75, 0.86, 14.65], [4.09, 5.19, 14.65], [0.0, 6.92, 15.52], [1.4, 2.59, 15.52], [2.75, 4.32, 16.38], [4.09, 0.0, 16.38], [0.0, 1.73, 17.25], [1.4, 6.05, 17.25], [2.75, 7.78, 18.11], [4.09, 3.46, 18.11], [0.0, 5.19, 18.98], [1.4, 0.86, 18.98], [2.75, 2.59, 19.84], [4.09, 6.92, 19.84], [0.0, 0.0, 20.71], [1.4, 4.32, 20.71], [2.75, 6.05, 21.57], [4.09, 1.73, 21.57], [0.0, 3.46, 22.44], [1.4, 7.78, 22.44], [2.75, 0.86, 23.3], [4.09, 5.19, 23.3], [0.0, 6.92, 24.17], [1.4, 2.59, 24.17], [2.72, 4.35, 25.0], [4.1, 0.01, 25.04], [0.01, 1.76, 25.92], [1.38, 6.04, 25.95], [2.78, 7.73, 26.75], [4.1, 3.56, 26.7], [5.45, 5.27, 27.76], [1.4, 0.75, 27.6], [2.79, 2.5, 28.3], [3.92, 7.0, 28.68], [0.13, -0.02, 29.51], [1.02, 3.63, 29.35], [4.58, 2.25, 29.84], [4.03, 5.46, 7.08], [2.48, 3.71, 6.65], [4.93, 0.76, 7.73], [1.05, 2.55, 7.62], [0.54, 6.64, 7.53], [3.54, 8.23, 8.42], [2.7, 5.68, 53.84], [5.45, 7.52, 53.15], [5.45, 2.22, 53.23], [2.7, 8.52, 51.54], [2.7, 3.23, 51.4], [5.45, 5.52, 50.51], [5.45, 1.22, 49.14], [2.7, 7.48, 48.38], [2.7, 4.05, 48.11], [5.45, 6.7, 46.63], [5.45, 3.26, 46.36], [2.7, 0.87, 45.6], [2.7, 5.2, 44.2], [5.45, 7.58, 43.44], [5.45, 2.37, 43.18], [2.7, 8.37, 41.69], [2.7, 3.16, 41.42], [5.45, 5.55, 40.66], [5.45, 1.22, 39.26], [2.7, 7.48, 38.5], [2.7, 4.05, 38.23], [5.45, 6.7, 36.75], [5.45, 3.26, 36.48], [2.7, 0.87, 35.72], [2.74, 5.48, 34.42], [5.47, 7.77, 33.71], [5.45, 2.38, 33.15], [2.74, 8.58, 31.33], [2.74, 3.55, 31.54], [5.4, 5.87, 31.04]], "largest_force_eV_per_A": 0.037}, "notes_on_the_results": {"warnings": ["Si₃Ge's bare levels, and so the dipole, are those of its partly filled plane, and may be far from a real surface's. So may the line-up, where the crystals hardly bond.", "Alone, the slab of Si₃Ge has rearranged, moving an atom of Si by 1.2 Å, much as in the joined cell. Its bare levels are that slab's, and the work is measured against it."]}, "run_times": ["structure search with the learned potential PET-MAD and D3 (88 atoms): 259 s on 16 vCPUs (AMD EPYC).", "r²SCAN+rVV10 potentials and edges of a bulk crystal in our DFT code, 2 runs (4 to 12 atoms): 4 to 5 s each on 16 vCPUs (AMD EPYC).", "HSE06 band edges of a bulk crystal in our DFT code, 2 runs (4 to 12 atoms): 7 to 15 s each on 16 vCPUs (AMD EPYC, Intel Xeon).", "r²SCAN+rVV10 relaxation of a slab in our DFT code, 3 runs (30 to 88 atoms): 87 to 149 s each on 16 vCPUs (Intel Xeon).", "r²SCAN+rVV10 single point of a slab in our DFT code, 3 runs (30 to 88 atoms): 35 to 113 s each on 16 vCPUs (Intel Xeon)."]}